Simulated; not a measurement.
{"formula": "Gd4Ru6O19", "space_group": "I23", "property": "surface energy and work function", "of": {"face": "(1 0 0)", "termination": "2 O, with O at 0.90 Å beneath it as cut"}, "method": {"name": "r²SCAN on a slab", "program": "dft"}, "notes": ["The cut isn't flat, but goes round some atoms.", "The cut breaks 20.7 Gd–O (2.42 to 2.71 Å) and 5.2 Ru–O (1.96 Å) bonds per nm², for the two new faces together.", "The remaining notes are on the crystal's structure and ground state.", "Without a U, r²SCAN can turn an insulating oxide or halide with moments into a metal.", "r²SCAN can give a metal moments that are too large, or that the real one lacks, and can choose the wrong order."], "caution": "Some of these results are doubtful; see the notes after them.", "values": {"surface_energy_J_per_m2": null, "work_function_eV": null}, "structure": {"cell": {"a": 8.782}, "sites": [["Gd", "8c", 0.1578, 0.1578, 0.1578], ["Ru", "12e", 0.3627, 0.5, 0], ["O", "2a", 0, 0, 0], ["O", "12d", 0.3202, 0, 0], ["O", "24f", -0.0398, 0.3367, 0.2823]], "relaxed_in": "r²SCAN", "starting_structure": "a guess, made by putting other elements into another crystal's structure, and relaxing or resizing it with learned potentials", "slab": {"atoms": 87, "thickness_A": 13.2, "surface_cell": {"a": 8.78, "b": 8.78, "gamma": 90.0}}}, "ground_state": {"method": "r²SCAN", "program": "dft", "energy_above_hull_meV_per_atom": 80, "magnetic_order": "ferromagnetic", "kind_of_order_is_decided_in_this_method": false}, "notes_on_the_results": {"notes": ["The slab, or the cell that it's set against, may not have kept the crystal's state of spins and orbitals. So its figures are unreliable, and none is given as a value.", "The slab is bare and stoichiometric. A learned potential (PET-OMat, with Tb for Gd) chose its cut and starting positions, from which r²SCAN relaxed it.", "The remaining notes are on the crystal's structure and ground state.", "The crystal's relaxation moved far from the starting structure.", "The magnetic order is undecided, since the lowest states are too close to rank with confidence.", "The ground state leaves out spin–orbit coupling, which is strong on Ru, and can change or remove the moments, and with them the order and any gap."], "on_the_method": {"known_error": "None applies, since it gives no value."}}, "run_times": {"this_property": ["The learned potential PET-OMat, first guess at the structure, which DFT may not use (29 atoms): 13 s on 4 vCPUs (Intel Xeon).", "The learned potential PET-OMat, screening and relaxations of candidate slabs, 4 runs: from 1.9 min (at most 96 atoms, 1 face) to 3.3 min (at most 143 atoms, 2 faces) on 16 vCPUs (Intel Xeon), summing to 10 min.", "r²SCAN relaxation in a fixed cell, 6 runs (spin-polarised, cell with vacuum): from 11 min (58 atoms, 25 k-points, 11 steps) to 53 min (87 atoms, 15 k-points, 30 steps) on 16 vCPUs (Intel Xeon), summing to 3.0 h.", "r²SCAN single point, 9 runs (spin-polarised): from 5.1 min (29 atoms, 704 k-points) to 21 min (87 atoms, 40 k-points, cell with vacuum) on 16 vCPUs (Intel Xeon), summing to 1.7 h.", "Together these used 77 vCPU-hours.", "These runs were for 6 cuts of its faces together."]}}